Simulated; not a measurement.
{"reaction": "Ti(CH3)2Cp2 + Si2H6 → TiH(CH3)Cp2 + CH3SiH2SiH3", "what": "Exchange of ligands in the gas: CH3 on Ti changes places with H on the Si of Si2H6.", "abbreviations": {"Cp": "cyclopentadienyl, C5H5"}, "about": "One reaction of two uncharged molecules in the gas. The first is a precursor for atomic layer or chemical vapour deposition, a fragment of one or the product of its earlier exchanges, and the other a co-reactant, etchant, by-product or radical that it may meet. Such reactions run where doses overlap, and are only analogues of those on a surface. The reaction was listed by rule, so the same pair may react faster in another way, and its molecules may never have been made. Each is taken as a monomer, though some, such as BH3 and many of Al's, dimerise. Formulas show which atoms are joined, and no multiple bonds.", "method": {"program": "PySCF 2.15.1, in Gaussian basis sets with density fitting. Elements beyond Kr have scalar-relativistic core potentials, and lighter ones no relativity.", "search": "The learned potential OrbMol-v2 searched each molecule's shapes, conformers and spins. It sought the path from random guesses with the bonds half made, and by drawing the free molecules together, and followed each saddle down on both sides. Isomers of one complex are taken to interconvert freely.", "structures": "The lowest few forms of each molecule and the lowest path's saddles were relaxed in ωB97X-D3(BJ), in def2-TZVP with def2-SVP on C and H. So were that path's intermediates, and the reactants' complex and the deepest one where the potential binds them by over 34 kJ/mol, in one whole spin. That functional also gave the harmonic vibrations (by finite differences), the dipoles, the Mayer bond orders and the Hirshfeld charges, whose free atoms are spherical, spin-restricted Hartree–Fock ones.", "energies": "Single points on those structures in def2-TZVPD, with no counterpoise correction. ωB97M-V is the main method, and each molecule has the spin that is lowest in it. Open shells are unrestricted, and so is a singlet saddle, pair's complex or molecule with a partly filled d shell, where ωB97X-D3(BJ) finds that lower. Those states were tested for stability only in that functional, from which the others start. The d⁰ molecules of Cr, Ru and Os were tested too, unless a doubt says otherwise, but are taken as open shells only where all four functionals prefer that by 8 kJ/mol or more, since exact exchange favours it. Other singlet molecules are restricted and untested. r²SCAN has no exact exchange, and usually puts barriers too low. Spin–orbit coupling is left out, but for the levels of free O, OH and halogen atoms, which are from separate first-order PBE0 runs in our DFT code.", "thermal_terms": "Ideal gases at 1 bar, of rigid rotors with unscaled harmonic vibrations, each in one conformer. The entropy of modes under about 100 cm⁻¹ is damped by Grimme's formula. All the methods share these terms.", "rates": "Transition-state theory from the free reactants over each saddle, with Eckart's tunnelling. That is in series with their meeting, as hard spheres 5 Å across, and with the products' parting, by detailed balance with such a meeting (or for a single product, with its falling apart at kT/h). They're forward rates, in the limit of high pressure, with any complex in a steady state. An error of 10 kJ/mol changes one eightfold at 300 °C. The shared entropies' error can be tenfold too, and isn't in the spread."}, "known_errors": ["Against measurements on small molecules, ωB97M-V missed three of our five marks. Its reaction enthalpies are off by 7 kJ/mol on average (8%) in 27 cases with no transition metal, which passed, and by 20 (24%) in 14 with one, which missed. Its 16 rates of abstraction are off threefold on average, which passed. Its 12 other rates are off twentyfold, and their changes between like cases by 106%, which missed. The worst are its only two of transition metals: Ti(NMe2)4 with NH3 is ten million times too slow, for no known reason, and Fe(CO)4 with H2, which changes spin, 20,000 times too fast. Its 20 activation energies are off by 7 kJ/mol (42%), which missed. In that order CCSD(T), which lacks that Ti case, is off by 6%, 16%, elevenfold, eightfold and 21%. Four more cases have no calculated rate. Nearly all the rates are of silanes and germanes, and none is of Mo, W, Ru, Rh or Ir, nor of an exchange between centres, a silylation, an addition to an oxo or a transfer of O.", "In 47 random cases with a rate, most of them small, a separate search from other random starts gave one over ten times higher in 1 (2%), by 300,000 times, and over ten times lower in 2.", "DFT refines only the potential's lowest saddle for a stage, unless that fails. "], "molecules": {"Ti(CH3)2Cp2": {"spin": "singlet", "reacting_bonds": ["Ti–C 2.14 Å, order 1.11"], "dipole_D": 1.65, "symmetry_number": 2}, "Si2H6": {"spin": "singlet", "reacting_bonds": ["Si–H 1.49 Å, order 0.95"], "charges_e": ["Si +0.20"], "dipole_D": 0.0, "symmetry_number": 6}, "TiH(CH3)Cp2": {"spin": "singlet", "reacting_bonds": ["Ti–H 1.68 Å, order 0.90"], "dipole_D": 1.83, "symmetry_number": 1}, "CH3SiH2SiH3": {"spin": "singlet", "reacting_bonds": ["Si–C 1.88 Å, order 1.11"], "charges_e": ["Si +0.23"], "dipole_D": 0.92, "symmetry_number": 1}}, "reaction_enthalpy_at_298_K_kJ_mol": {"ωB97M-V": -31.1, "PW6B95-D3(BJ)": -26.6, "PBE0-D3(BJ)": -31.8, "r²SCAN-D4": -27.0, "range": "5.2 kJ/mol, 18% of their mean size", "signs": "agree"}, "of_which_zero_point_kJ_mol": -1.0, "ωB97M-V_reaction_free_energy_at_1_bar_kJ_mol": {"100 °C": -43.5, "200 °C": -46.5, "300 °C": -49.3, "400 °C": -52.2}, "paths": [{"whole_spin": "singlet", "tries": 184, "path": "The lowest found. A lower one may exist.", "stages": [{"imaginary_mode_cm-1": "147i", "enthalpy_over_the_free_reactants_at_298_K_kJ_mol": {"ωB97M-V": 127.7, "PW6B95-D3(BJ)": 101.2, "PBE0-D3(BJ)": 104.7, "r²SCAN-D4": 110.9, "range": "26.5 kJ/mol, 24% of their mean size", "signs": "agree"}, "of_which_zero_point_kJ_mol": 12.6, "entropy_at_298_K_J_mol_K": -189.6, "parting": ["Ti–C 2.70 Å, order 0.34", "Si–H 1.64 Å, order 0.39"], "forming": ["Ti–H 1.72 Å, order 0.48", "Si–C 2.04 Å, order 0.75"], "other_bonds_between_the_two": ["Ti–Si 2.88 Å, order 0.32"], "charge_on_the_first_reactants_atoms_e": 0.22, "structure_Å": "Ti 0.00 0.00 0.00; C -0.44 0.29 2.16; H -0.28 1.34 2.45; H 0.20 -0.32 2.81; H -1.49 0.02 2.36; C 2.37 0.13 -1.28; H 1.54 0.02 -1.99; H 2.87 -0.85 -1.18; H 3.08 0.81 -1.78; C 0.10 2.01 -1.35; H 1.03 2.32 -1.83; C -0.30 2.37 -0.04; H 0.25 3.01 0.65; C -1.56 1.77 0.21; H -2.16 1.88 1.11; C -1.91 1.01 -0.93; H -2.83 0.43 -1.05; C -0.87 1.13 -1.88; H -0.83 0.67 -2.87; C 0.40 -2.04 -1.15; H 1.04 -2.08 -2.03; C -0.99 -1.84 -1.16; H -1.61 -1.68 -2.05; C -1.45 -1.87 0.18; H -2.47 -1.72 0.52; C -0.34 -2.13 1.01; H -0.36 -2.25 2.09; C 0.82 -2.20 0.20; H 1.84 -2.38 0.55; Si 2.53 2.09 2.68; H 2.35 1.14 3.83; H 1.46 3.13 2.85; H 3.83 2.79 2.91; Si 2.61 1.09 0.51; H 2.83 2.42 -0.17; H 1.29 0.32 1.09; H 3.89 0.35 0.73"}]}], "rates": {"°C": [100, 200, 300, 400], "log10_rate_constant_cm3_per_molecule_and_s": {"ωB97M-V": [-34.2, -30.3, -27.8, -25.9], "PW6B95-D3(BJ)": [-30.5, -27.4, -25.3, -23.9], "PBE0-D3(BJ)": [-31.0, -27.8, -25.7, -24.1], "r²SCAN-D4": [-31.9, -28.5, -26.2, -24.6], "range": [3.7, 2.9, 2.5, 2.0]}, "ωB97M-V_log10_chance_per_collision": [-24.7, -20.9, -18.3, -16.6], "ωB97M-V_limited_at_300_°C_by": "a saddle", "ωB97M-V_tunnelling_factor_at_the_highest_saddle": [1.0, 1.0, 1.0, 1.0]}, "run_times": ["search over shapes, conformers and spins, with the learned potential OrbMol-v2, 2 runs (26 to 29 atoms): 190 to 209 s each on 16 vCPUs (AMD EPYC).", "ωB97X-D3(BJ) relaxations and vibrations, and single points in four functionals, in PySCF, 2 runs (26 to 29 atoms): 2,283 to 4,002 s each on 8 vCPUs (AMD EPYC).", "search over shapes, conformers and spins, with the learned potential OrbMol-v2, 2 runs (8 to 11 atoms): 12 to 16 s each on 4 vCPUs (Intel Xeon).", "ωB97X-D3(BJ) relaxations and vibrations, and single points in four functionals, in PySCF, 2 runs (8 to 11 atoms): 60 to 149 s each on 4 vCPUs (AMD EPYC).", "search for a reaction's path, with the learned potential OrbMol-v2, 2 runs (37 atoms): 2,861 to 3,195 s each on 16 vCPUs (AMD EPYC, Intel Xeon).", "ωB97X-D3(BJ) saddle search and vibrations, and single points in four functionals, in PySCF (37 atoms): 7,924 s on 16 vCPUs (AMD EPYC)."]}